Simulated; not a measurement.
{"series": "Adsorption of the hydrides of C, N, O and F on Si(111), with one CH₃ on each top Si atom", "what_changes": "the element", "about": "These values are gathered from the members' own records, and the series may have further members that aren't given here. A pair of members is compared in the methods that have both. The methods disagree on it if two put it in opposite orders, each by more than any stated margin, and it's otherwise too close to tell if one is within that margin. Signs are counted likewise. A percentage is null where the mean size is within the margin. Agreement between methods doesn't show that they're right.", "quantities": [{"quantity": "adsorption energy, in eV", "methods_and_checks": ["Plane-wave PAW DFT, with one adsorbate in a periodic slab's cell. A learned potential proposed the poses, r²SCAN+rVV10 relaxed the best, and the other functionals took its lowest structure, which they relaxed again on metals and left as it was elsewhere, so another form may be lower in them. Each value is for the lowest structure found in which the adsorbate stays whole, counted from the clean slab and the free adsorbate, and is negative for binding. A member that reacted in every start, or in effect in its lowest structure, is missing. Reactions weren't searched for and no barrier was calculated, so a member with no remark on a lower product may be only metastable too. Members can also differ in their cell, as each one's coverage shows, and unlike surfaces in their slab's thickness and in how fully they're ended."], "members": [{"member": "CH4", "note": "0.9 per nm²; no bond to the surface; its class is unchecked against measurements", "r²SCAN+rVV10": -0.1, "rev-vdW-DF2": -0.1, "RPBE-D3": -0.11, "HSE06-D3": -0.11, "ωB97M-V": -0.11}, {"member": "NH3", "note": "0.9 per nm²; no bond to the surface; its class is unchecked against measurements", "r²SCAN+rVV10": -0.13, "rev-vdW-DF2": -0.12, "RPBE-D3": -0.13, "HSE06-D3": -0.13, "ωB97M-V": -0.14}, {"member": "H2O", "note": "0.9 per nm²; no bond to the surface; its class is unchecked against measurements", "r²SCAN+rVV10": -0.13, "rev-vdW-DF2": -0.11, "RPBE-D3": -0.12, "HSE06-D3": -0.11, "ωB97M-V": -0.11}, {"member": "HF", "note": "0.9 per nm²; no bond to the surface; its class is unchecked against measurements", "r²SCAN+rVV10": -0.16, "rev-vdW-DF2": -0.12, "RPBE-D3": -0.13, "HSE06-D3": -0.13, "ωB97M-V": -0.12}], "agreement": {"margin": 0.05, "all methods": {"on_each_member's_sign": {"agree": 4, "disagree": 0}, "on_each_pair's_order": {"agree": 0, "disagree": 0, "too_close_to_tell": 6}}, "rev-vdW-DF2 against r²SCAN+rVV10": {"on_each_member's_sign": {"agree": 4, "disagree": 0}, "on_each_pair's_order": {"agree": 0, "disagree": 0, "too_close_to_tell": 6}, "mean_difference": 0.0175, "mean_absolute_difference_as_percent_of_the_mean_size": 13.5, "mean_absolute_difference_in_changes_between_members_as_percent_of_their_mean_size": null}, "RPBE-D3 against r²SCAN+rVV10": {"on_each_member's_sign": {"agree": 4, "disagree": 0}, "on_each_pair's_order": {"agree": 0, "disagree": 0, "too_close_to_tell": 6}, "mean_difference": 0.0075, "mean_absolute_difference_as_percent_of_the_mean_size": 9.6, "mean_absolute_difference_in_changes_between_members_as_percent_of_their_mean_size": null}, "HSE06-D3 against r²SCAN+rVV10": {"on_each_member's_sign": {"agree": 4, "disagree": 0}, "on_each_pair's_order": {"agree": 0, "disagree": 0, "too_close_to_tell": 6}, "mean_difference": 0.01, "mean_absolute_difference_as_percent_of_the_mean_size": 11.5, "mean_absolute_difference_in_changes_between_members_as_percent_of_their_mean_size": null}, "ωB97M-V against r²SCAN+rVV10": {"on_each_member's_sign": {"agree": 4, "disagree": 0}, "on_each_pair's_order": {"agree": 0, "disagree": 0, "too_close_to_tell": 6}, "mean_difference": 0.01, "mean_absolute_difference_as_percent_of_the_mean_size": 15.4, "mean_absolute_difference_in_changes_between_members_as_percent_of_their_mean_size": null}}}]}